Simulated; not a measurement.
{"material": "R-3m BaNiF₆(10-10) on P4₂/nmc HfO₂(001)", "family": "junctions of semiconductors and insulators", "design": {"substrate": "HfO2 P4_2/nmc", "film": "BaNiF6", "fit": 1}, "method": "One abrupt interface between two stoichiometric slabs in vacuum, at 0 K, with the film strained to the substrate. Indices are on the axes of each space group's standard setting. Each crystal was relaxed beforehand in r²SCAN+rVV10 in VASP. The learned potential PET-MAD ranked its faces and endings, and with D3 chose the arrangement, and but for magnetic metals and some other magnets set the film's thinning and inner displacements and each slab's far face, which DFT holds as they are. r²SCAN+rVV10 in our DFT code (PAW, 480 eV, dipole correction) relaxed up to 6 Å on each side of the interface, and the same atoms of each slab alone, for up to three pairs of endings. The values are those of the pair with the highest work of separation less the cost of its two cuts, which is the potential's less what the bare slabs gain in DFT. Band edges are those of the unstrained bulk crystals in HSE06, plus any spin–orbit shift from r²SCAN in VASP, lined up by the atoms' potentials in each slab's middle, and followed to the interface along any field there.", "check_against_measurements": {"summary": "The valence offsets were compared with published measurements on 103 pairs, whatever face was measured, and the conduction offsets on 40, many of them derived from measured gaps. They were 0.91 and 0.93 eV off (root mean square). Half of the valence offsets were within 0.38 eV, but 19 missed by over 1 eV, and the worst by 3.9 eV. Sorted afterwards, those with a face that is said to be made neutral by a partly filled plane, or with a warning of a field, did no better than predicting no change, and those with a gap of over 6 eV were about 1.2 eV off. The work and the dipole are unchecked. About a fifth of the library was added after this comparison: most of its magnets, ordered alloys and semimetals, every crystal of over 24 atoms, and those with Pr, Nd or a noble gas.", "properties": {"valence offset": {"bar": "missed, with a mean error in a change of 0.92 eV, against a bar of 0.35 and 1.76 for predicting no change", "least_change_taken_as_resolved": "0.95 eV"}, "conduction offset": {"bar": "missed, with a mean error in a change of 0.70 eV, against a bar of 0.35 and 1.42 for predicting no change", "least_change_taken_as_resolved": "0.95 eV"}}}, "warnings": ["Nothing tests how far the two crystals would react in time, or whether this interface could be grown. Other faces, endings or oxygen contents can give very different values."], "caution": "Some of these results are doubtful; see the notes after them.", "substrate": {"formula": "HfO2", "space_group": "P4_2/nmc", "lattice_lengths_A": [3.564, 3.564, 5.152], "face": "(001)", "cells_in_the_ending": 1, "outer_planes_before_relaxing": "O, Hf at 1.0 Å, O at 2.1 Å, O at 2.6 Å", "on_the_relaxed_bare_face": "each element's outermost atom lies at a depth of 0.0 Å for O and 0.9 Å for Hf", "hse06_gap_eV": 6.3, "r2scan_rvv10_gap_without_spin_orbit_coupling_eV": 5.16, "spin_orbit_coupling_included": true, "bare_ionisation_energy_eV": 9.05, "bare_electron_affinity_eV": 2.75}, "film": {"formula": "BaNiF6", "space_group": "R-3m", "lattice_lengths_A": [7.248, 7.248, 6.913], "face": "(10-10)", "cells_in_the_ending": 1, "outer_planes_before_relaxing": "F, F₂ at 0.7 Å, BaNi at 1.4 Å, F₃ at 2.1 Å (the cut goes through a plane of F₃, and leaves it partly filled, with F)", "on_the_relaxed_bare_face": "each element's outermost atom lies at a depth of 0.0 Å for F, 1.4 Å for Ni and 1.5 Å for Ba", "note": "The lattice lengths are the unstrained crystal's, and the bare levels the strained film's.", "hse06_gap_eV": 3.98, "r2scan_rvv10_gap_without_spin_orbit_coupling_eV": 2.13, "spin_orbit_coupling_included": true, "bare_ionisation_energy_eV": 10.62, "bare_electron_affinity_eV": 6.64}, "fit": "1 cell of BaNiF₆(10-10) on 4 of HfO₂(001), with [0001] along [100], in 50.8 Å² and 156 atoms; the film is strained by +3.1% and −1.6% in the plane and +0.1% along its normal", "values": {"valence_offset_eV": -2.2, "conduction_offset_eV": -4.52, "work_of_separation_J_per_m2": 1.19, "shortest_distance_across_A": 1.82, "interface_dipole_eV": -0.63, "alignment": "staggered (type II), with the lower conduction edge in BaNiF₆ and the higher valence edge in HfO₂"}, "standard_errors": {}, "definitions": {"valence_offset_eV": "The film's valence edge less the substrate's.", "conduction_offset_eV": "The film's conduction edge less the substrate's.", "work_of_separation_J_per_m2": "The energy to part the interface into two relaxed slabs, with the film still strained.", "shortest_distance_across_A": "The shortest distance between an atom of the substrate and one of the film.", "interface_dipole_eV": "How far joining raises the film's levels against the substrate's, from where a common vacuum level puts them."}, "search": ["the learned potential PET-MAD, with D3's dispersion, relaxed 32 placings, and has a work of separation of 1.36 J/m² for this one", "HfO₂ ends, before relaxing and in one cell of its face, in O, Hf at 1.0 Å, O at 2.1 Å, O at 2.6 Å", "BaNiF₆ ends, before relaxing and in one cell of its face, in F, F₂ at 0.7 Å, BaNi at 1.4 Å, F₃ at 2.1 Å (the cut goes through a plane of F₃, and leaves it partly filled, with F)"], "other_endings": [], "bonding": "shortest distance across 1.82 Å (Ni–O, the film's atom first); contacts within 1.17 times their covalent radii and 0.7 Å of both atoms' shortest: Ni–O 2.0 per nm² at 1.82 Å, F–Hf 7.9 per nm² at 2.16–2.35 Å, Ba–O 2.0 per nm² at 2.52 Å", "structure": {"cell_A": [[7.128, 0.0, 0.0], [0.0, 7.128, 0.0], [0.0, 0.0, 51.2]], "symbols": "O Hf O O Hf O O Hf O O Hf O O Hf O O Hf O O Hf O O Hf O O Hf O O Hf O O Hf O O Hf O O Hf O O Hf O O Hf O O Hf O O Hf O O Hf O O Hf O O Hf O O Hf O O Hf O O Hf O O Hf O O Hf O O Hf O O Hf O O Hf O F F F Ba Ni F F F F F F Ba Ni F F F F F F Ba Ni F F F F F F Ba Ni F F F F F F Ba Ni F F F F F F Ba Ni F F F F F F Ba Ni F F F F F F Ba Ni F F F F F F Ba Ni F F F", "substrate_atoms": 84, "positions_from_the_learned_potential_A": [[1.76, 0.01, 6.62], [1.76, 1.79, 7.56], [7.11, 1.79, 8.5], [1.76, 0.01, 9.23], [7.1, 0.0, 10.2], [7.12, 1.78, 11.2], [1.78, 0.0, 11.8], [1.78, 1.78, 12.81], [0.0, 1.78, 13.85], [1.78, 0.0, 14.35], [0.0, 0.0, 15.39], [0.0, 1.78, 16.42], [1.78, 0.0, 16.92], [1.78, 1.78, 17.96], [7.12, 1.67, 18.93], [1.88, 0.09, 19.6], [7.08, 0.04, 20.45], [0.08, 1.77, 21.51], [2.24, 0.09, 22.52], [2.29, 1.92, 23.32], [0.25, 1.89, 24.13], [1.76, 3.57, 6.62], [1.76, 5.35, 7.56], [7.11, 5.36, 8.5], [1.76, 3.57, 9.23], [7.1, 3.56, 10.2], [7.12, 5.35, 11.2], [1.78, 3.56, 11.8], [1.78, 5.35, 12.81], [0.0, 5.35, 13.85], [1.78, 3.56, 14.35], [0.0, 3.56, 15.39], [0.0, 5.35, 16.42], [1.78, 3.56, 16.92], [1.78, 5.35, 17.96], [0.0, 5.5, 18.95], [1.72, 3.58, 19.53], [0.04, 3.68, 20.74], [0.46, 5.51, 21.49], [1.9, 3.55, 22.22], [1.88, 5.35, 23.27], [0.13, 5.43, 24.18], [5.32, 0.01, 6.62], [5.32, 1.79, 7.56], [3.54, 1.79, 8.5], [5.33, 0.01, 9.23], [3.54, 0.0, 10.2], [3.56, 1.78, 11.2], [5.35, 0.0, 11.8], [5.35, 1.78, 12.81], [3.56, 1.78, 13.85], [5.35, 0.0, 14.35], [3.56, 0.0, 15.39], [3.56, 1.78, 16.42], [5.35, 0.0, 16.92], [5.35, 1.78, 17.96], [3.58, 1.97, 18.94], [5.25, 0.02, 19.48], [3.59, 7.11, 20.7], [3.81, 1.86, 21.56], [5.5, 7.06, 22.04], [5.66, 1.74, 23.06], [4.05, 2.31, 24.08], [5.32, 3.57, 6.62], [5.32, 5.35, 7.56], [3.54, 5.36, 8.5], [5.33, 3.57, 9.23], [3.54, 3.56, 10.2], [3.56, 5.35, 11.2], [5.35, 3.56, 11.8], [5.35, 5.35, 12.81], [3.56, 5.35, 13.85], [5.35, 3.56, 14.35], [3.56, 3.56, 15.39], [3.56, 5.35, 16.42], [5.35, 3.56, 16.92], [5.35, 5.35, 17.96], [3.55, 5.27, 18.96], [5.44, 3.64, 19.61], [3.53, 3.6, 20.49], [3.69, 5.3, 21.55], [5.77, 3.71, 22.38], [5.42, 5.48, 23.37], [3.64, 5.25, 24.21], [7.08, 2.16, 44.58], [4.94, 3.29, 43.69], [4.94, 0.88, 43.98], [2.52, 2.04, 42.97], [6.03, 2.01, 43.17], [4.56, 5.72, 42.4], [7.13, 0.67, 42.63], [7.11, 3.2, 42.36], [2.41, 6.86, 41.71], [2.4, 4.45, 41.93], [5.01, 1.82, 41.69], [6.96, 5.61, 41.01], [3.45, 5.58, 41.04], [2.23, 2.05, 40.3], [4.48, 4.27, 40.41], [4.48, 6.73, 40.16], [0.09, 3.29, 39.6], [0.06, 0.84, 39.64], [2.32, 5.47, 39.65], [4.72, 2.04, 38.89], [1.14, 2.04, 38.89], [6.96, 5.57, 38.22], [2.17, 0.77, 38.18], [2.25, 3.22, 38.16], [4.87, 6.86, 37.51], [4.78, 4.41, 37.52], [0.07, 2.06, 37.46], [2.33, 5.6, 36.8], [5.89, 5.6, 36.8], [4.58, 2.01, 36.13], [6.92, 4.34, 36.08], [7.0, 6.78, 36.07], [2.49, 3.3, 35.41], [2.41, 0.85, 35.43], [4.82, 5.62, 35.37], [7.08, 2.04, 34.7], [3.52, 2.03, 34.7], [2.21, 5.57, 34.03], [4.55, 0.77, 33.99], [4.62, 3.22, 33.97], [0.11, 6.86, 33.32], [0.03, 4.41, 33.34], [2.45, 2.06, 33.27], [4.7, 5.6, 32.61], [1.14, 5.6, 32.61], [6.96, 2.01, 31.94], [2.17, 4.34, 31.9], [2.25, 6.78, 31.88], [4.87, 3.3, 31.23], [4.78, 0.85, 31.24], [0.07, 5.62, 31.18], [2.28, 2.03, 30.61], [5.88, 2.03, 30.52], [4.64, 5.7, 29.73], [6.92, 0.79, 29.74], [6.95, 3.24, 29.73], [2.55, 7.0, 28.89], [2.45, 4.47, 29.18], [4.75, 2.02, 29.14], [0.01, 5.59, 28.39], [3.53, 5.6, 28.33], [1.64, 2.37, 27.42], [4.56, 4.29, 27.7], [4.67, 6.67, 27.45], [6.65, 3.31, 26.23], [6.92, 0.82, 26.58], [2.41, 5.51, 26.95], [4.26, 1.94, 26.66], [0.78, 2.11, 25.85], [2.1, 0.89, 25.32], [1.9, 3.36, 25.05], [5.35, 0.2, 24.51]], "relaxed_positions_A": [[1.76, 0.01, 6.62], [1.76, 1.79, 7.56], [7.11, 1.79, 8.5], [1.76, 0.01, 9.23], [7.1, 0.0, 10.2], [7.12, 1.78, 11.2], [1.78, 0.0, 11.8], [1.78, 1.78, 12.81], [0.0, 1.78, 13.85], [1.78, 0.0, 14.35], [0.0, 0.0, 15.39], [0.0, 1.78, 16.42], [1.78, 0.0, 16.92], [1.78, 1.78, 17.96], [7.12, 1.72, 18.97], [1.88, 0.11, 19.61], [7.08, 0.05, 20.43], [0.12, 1.77, 21.56], [2.25, 0.11, 22.5], [2.24, 1.92, 23.29], [0.24, 1.94, 24.16], [1.76, 3.57, 6.62], [1.76, 5.35, 7.56], [7.11, 5.36, 8.5], [1.76, 3.57, 9.23], [7.1, 3.56, 10.2], [7.12, 5.35, 11.2], [1.78, 3.56, 11.8], [1.78, 5.35, 12.81], [0.0, 5.35, 13.85], [1.78, 3.56, 14.35], [0.0, 3.56, 15.39], [0.0, 5.35, 16.42], [1.78, 3.56, 16.92], [1.78, 5.35, 17.96], [0.0, 5.51, 18.96], [1.72, 3.6, 19.53], [0.05, 3.67, 20.72], [0.48, 5.51, 21.49], [1.92, 3.56, 22.21], [1.87, 5.37, 23.23], [0.13, 5.42, 24.16], [5.32, 0.01, 6.62], [5.32, 1.79, 7.56], [3.54, 1.79, 8.5], [5.33, 0.01, 9.23], [3.54, 0.0, 10.2], [3.56, 1.78, 11.2], [5.35, 0.0, 11.8], [5.35, 1.78, 12.81], [3.56, 1.78, 13.85], [5.35, 0.0, 14.35], [3.56, 0.0, 15.39], [3.56, 1.78, 16.42], [5.35, 0.0, 16.92], [5.35, 1.78, 17.96], [3.58, 1.98, 18.96], [5.26, 0.05, 19.48], [3.6, 7.12, 20.67], [3.85, 1.87, 21.56], [5.52, 7.06, 22.02], [5.62, 1.74, 23.03], [4.01, 2.3, 24.07], [5.32, 3.57, 6.62], [5.32, 5.35, 7.56], [3.54, 5.36, 8.5], [5.33, 3.57, 9.23], [3.54, 3.56, 10.2], [3.56, 5.35, 11.2], [5.35, 3.56, 11.8], [5.35, 5.35, 12.81], [3.56, 5.35, 13.85], [5.35, 3.56, 14.35], [3.56, 3.56, 15.39], [3.56, 5.35, 16.42], [5.35, 3.56, 16.92], [5.35, 5.35, 17.96], [3.55, 5.3, 18.99], [5.44, 3.67, 19.63], [3.54, 3.61, 20.48], [3.71, 5.32, 21.58], [5.77, 3.71, 22.38], [5.4, 5.48, 23.34], [3.63, 5.23, 24.21], [7.06, 2.15, 44.5], [4.93, 3.28, 43.6], [4.92, 0.87, 43.89], [2.5, 2.02, 42.89], [6.01, 1.99, 43.09], [4.54, 5.7, 42.32], [7.11, 0.66, 42.54], [7.1, 3.18, 42.27], [2.4, 6.85, 41.63], [2.38, 4.43, 41.85], [4.99, 1.81, 41.6], [6.94, 5.6, 40.92], [3.43, 5.57, 40.96], [2.22, 2.03, 40.21], [4.46, 4.26, 40.33], [4.46, 6.71, 40.07], [0.08, 3.27, 39.51], [0.04, 0.82, 39.55], [2.3, 5.46, 39.57], [4.7, 2.02, 38.81], [1.12, 2.02, 38.8], [6.94, 5.56, 38.14], [2.15, 0.76, 38.09], [2.23, 3.2, 38.08], [4.85, 6.84, 37.42], [4.77, 4.4, 37.44], [0.05, 2.04, 37.38], [2.31, 5.58, 36.71], [5.87, 5.58, 36.71], [4.56, 1.99, 36.04], [6.9, 4.32, 36.0], [6.98, 6.77, 35.98], [2.47, 3.28, 35.33], [2.39, 0.83, 35.34], [4.81, 5.61, 35.28], [7.06, 2.02, 34.62], [3.5, 2.02, 34.62], [2.19, 5.56, 33.95], [4.53, 0.76, 33.9], [4.6, 3.2, 33.89], [0.1, 6.84, 33.23], [0.01, 4.4, 33.25], [2.43, 2.04, 33.19], [4.68, 5.58, 32.52], [1.12, 5.58, 32.52], [6.94, 1.99, 31.85], [2.15, 4.32, 31.81], [2.23, 6.77, 31.79], [4.85, 3.28, 31.14], [4.77, 0.83, 31.16], [0.05, 5.61, 31.09], [2.25, 2.02, 30.45], [5.86, 2.02, 30.44], [4.62, 5.66, 29.72], [6.9, 0.77, 29.68], [6.93, 3.23, 29.67], [2.51, 6.94, 28.92], [2.43, 4.45, 29.15], [4.75, 2.01, 29.06], [-0.03, 5.56, 28.22], [3.51, 5.59, 28.32], [1.7, 2.27, 27.48], [4.54, 4.29, 27.68], [4.63, 6.68, 27.49], [6.72, 3.3, 26.35], [6.91, 0.82, 26.6], [2.42, 5.51, 26.94], [4.29, 1.94, 26.55], [0.81, 2.08, 25.88], [2.06, 0.87, 25.32], [1.92, 3.32, 25.15], [5.34, 0.2, 24.51]], "largest_force_eV_per_A": 0.046}, "notes_on_the_results": {"warnings": ["BaNiF₆'s bare levels, and so the dipole, are those of its partly filled plane, and may be far from a real surface's. So may the line-up, where the crystals hardly bond.", "The joined cell has rearranged, moving an atom of F in BaNiF₆ by 2.6 Å, and another search could end elsewhere.", "The crystals have begun to react or mix, and the values include that. These atoms have lost at least half of their shortest bonds to their own crystal, and are bonded to the other: 1 F of BaNiF₆ (from Ni to Hf)."]}, "run_times": ["structure search with the learned potential PET-MAD and D3 (156 atoms): 762 s on 16 vCPUs (AMD EPYC).", "r²SCAN+rVV10 potentials and edges of a bulk crystal in our DFT code, 2 runs (6 to 8 atoms): 4 to 6 s each on 16 vCPUs (AMD EPYC).", "HSE06 band edges of a bulk crystal in our DFT code, 2 runs (6 to 8 atoms): 7 to 9 s each on 16 vCPUs (AMD EPYC).", "r²SCAN+rVV10 relaxation of a slab in our DFT code, 3 runs (72 to 156 atoms): 37 to 380 s each on 16 vCPUs (AMD EPYC).", "r²SCAN+rVV10 single point of a slab in our DFT code, 3 runs (72 to 156 atoms): 48 to 375 s each on 16 vCPUs (AMD EPYC, Intel Xeon)."]}